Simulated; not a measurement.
{"reaction": "SiH2I2 + In(CH3)3 → SiHI2CH3 + InH(CH3)2", "what": "Exchange of ligands in the gas: H on Si changes places with CH3 on the In of In(CH3)3.", "about": "One reaction of two uncharged molecules in the gas. The first is a precursor for atomic layer or chemical vapour deposition, a fragment of one or the product of its earlier exchanges, and the other a co-reactant, etchant, by-product or radical that it may meet. Such reactions run where doses overlap, and are only analogues of those on a surface. The reaction was listed by rule, so the same pair may react faster in another way, and its molecules may never have been made. Each is taken as a monomer, though some, such as BH3 and many of Al's, dimerise. Formulas show which atoms are joined, and no multiple bonds.", "method": {"program": "PySCF 2.15.1, in Gaussian basis sets with density fitting. Elements beyond Kr have scalar-relativistic core potentials, and lighter ones no relativity.", "search": "The learned potential OrbMol-v2 searched each molecule's shapes, conformers and spins. It sought the path from random guesses with the bonds half made, and by drawing the free molecules together, and followed each saddle down on both sides. Isomers of one complex are taken to interconvert freely.", "structures": "The lowest few forms of each molecule and the lowest path's saddles were relaxed in ωB97X-D3(BJ), in def2-TZVP with def2-SVP on C and H. So were that path's intermediates, and the reactants' complex and the deepest one where the potential binds them by over 34 kJ/mol, in one whole spin. That functional also gave the harmonic vibrations (by finite differences), the dipoles, the Mayer bond orders and the Hirshfeld charges, whose free atoms are spherical, spin-restricted Hartree–Fock ones.", "energies": "Single points on those structures in def2-TZVPD, with no counterpoise correction. ωB97M-V is the main method, and each molecule has the spin that is lowest in it. Open shells are unrestricted, and so is a singlet saddle, pair's complex or molecule with a partly filled d shell, where ωB97X-D3(BJ) finds that lower. Those states were tested for stability only in that functional, from which the others start. The d⁰ molecules of Cr, Ru and Os were tested too, unless a doubt says otherwise, but are taken as open shells only where all four functionals prefer that by 8 kJ/mol or more, since exact exchange favours it. Other singlet molecules are restricted and untested. r²SCAN has no exact exchange, and usually puts barriers too low. Spin–orbit coupling is left out, but for the levels of free O, OH and halogen atoms, which are from separate first-order PBE0 runs in our DFT code.", "CCSD(T)": "On restricted Hartree–Fock orbitals with a frozen core, in def2-TZVPP, plus MP2's change on going to def2-QZVPP. It isn't extrapolated to a complete basis. Transition metals' outer s and p shells, and the d shells of Ga to Br and In to I, are correlated in these valence bases with no counterpoise correction, which overbinds their saddles and complexes (by up to 26 kJ/mol, or 39%, in a few tests in MP2).", "thermal_terms": "Ideal gases at 1 bar, of rigid rotors with unscaled harmonic vibrations, each in one conformer. The entropy of modes under about 100 cm⁻¹ is damped by Grimme's formula. All the methods share these terms.", "rates": "Transition-state theory from the free reactants over each saddle, with Eckart's tunnelling. That is in series with their meeting, as hard spheres 5 Å across, and with the products' parting, by detailed balance with such a meeting (or for a single product, with its falling apart at kT/h). They're forward rates, in the limit of high pressure, with any complex in a steady state. An error of 10 kJ/mol changes one eightfold at 300 °C. The shared entropies' error can be tenfold too, and isn't in the spread."}, "known_errors": ["Against measurements on small molecules, ωB97M-V missed three of our five marks. Its reaction enthalpies are off by 7 kJ/mol on average (8%) in 27 cases with no transition metal, which passed, and by 20 (24%) in 14 with one, which missed. Its 16 rates of abstraction are off threefold on average, which passed. Its 12 other rates are off twentyfold, and their changes between like cases by 106%, which missed. The worst are its only two of transition metals: Ti(NMe2)4 with NH3 is ten million times too slow, for no known reason, and Fe(CO)4 with H2, which changes spin, 20,000 times too fast. Its 20 activation energies are off by 7 kJ/mol (42%), which missed. In that order CCSD(T), which lacks that Ti case, is off by 6%, 16%, elevenfold, eightfold and 21%. Four more cases have no calculated rate. Nearly all the rates are of silanes and germanes, and none is of Mo, W, Ru, Rh or Ir, nor of an exchange between centres, a silylation, an addition to an oxo or a transfer of O.", "In 47 random cases with a rate, most of them small, a separate search from other random starts gave one over ten times higher in 1 (2%), by 300,000 times, and over ten times lower in 2.", "DFT refines only the potential's lowest saddle for a stage, unless that fails. "], "molecules": {"SiH2I2": {"spin": "singlet", "reacting_bonds": ["Si–H 1.48 Å, order 0.94"], "charges_e": ["Si +0.24"], "dipole_D": 0.84, "symmetry_number": 2}, "In(CH3)3": {"spin": "singlet", "reacting_bonds": ["In–C 2.15 Å, order 1.03"], "charges_e": ["In +0.60"], "dipole_D": 0.01, "symmetry_number": 6}, "SiHI2CH3": {"spin": "singlet", "reacting_bonds": ["Si–C 1.85 Å, order 1.16"], "charges_e": ["Si +0.27"], "dipole_D": 1.86, "symmetry_number": 1}, "InH(CH3)2": {"spin": "singlet", "reacting_bonds": ["In–H 1.74 Å, order 0.93"], "charges_e": ["In +0.55"], "dipole_D": 0.66, "symmetry_number": 2}}, "reaction_enthalpy_at_298_K_kJ_mol": {"ωB97M-V": -38.5, "PW6B95-D3(BJ)": -35.7, "PBE0-D3(BJ)": -38.4, "r²SCAN-D4": -38.1, "CCSD(T)": -31.3, "range": "7.2 kJ/mol, 20% of their mean size", "signs": "agree"}, "of_which_zero_point_kJ_mol": -0.6, "reaction_entropy_at_298_K_J_mol_K": -8.0, "ωB97M-V_reaction_free_energy_at_1_bar_kJ_mol": {"100 °C": -36.0, "200 °C": -35.9, "300 °C": -36.0, "400 °C": -36.1}, "paths": [{"whole_spin": "singlet", "tries": 192, "path": "The lowest found. A lower one may exist.", "stages": [{"saddle_between": "the reactants' complex and an intermediate with both the old and the new bonds, by descents in DFT", "imaginary_mode_cm-1": "119i", "enthalpy_over_the_free_reactants_at_298_K_kJ_mol": {"ωB97M-V": 73.6, "PW6B95-D3(BJ)": 64.2, "PBE0-D3(BJ)": 61.0, "r²SCAN-D4": 63.7, "CCSD(T)": 65.8, "range": "12.6 kJ/mol, 19% of their mean size", "signs": "agree"}, "of_which_zero_point_kJ_mol": 9.1, "entropy_at_298_K_J_mol_K": -199.2, "parting": ["Si–H 1.53 Å, order 0.69", "In–C 2.36 Å, order 0.44"], "forming": ["Si–C 2.20 Å, order 0.68", "In–H 2.01 Å, order 0.24"], "other_bonds_between_the_two": ["Si–In 2.82 Å, order 0.23"], "charge_on_the_first_reactants_atoms_e": -0.22, "structure_Å": "I 0.00 0.00 0.00; Si 1.74 -1.56 -1.06; H 1.08 -2.76 -0.52; H 2.74 -0.80 -0.18; I 1.50 -0.67 -3.32; In 4.54 -1.38 -0.87; C 5.08 0.10 -2.29; H 5.03 -0.33 -3.31; H 4.37 0.93 -2.24; H 6.09 0.47 -2.10; C 3.17 -3.06 -1.80; H 4.02 -3.08 -2.51; H 2.34 -3.39 -2.45; H 3.32 -3.86 -1.05; C 5.26 -2.42 0.83; H 5.84 -3.30 0.51; H 5.90 -1.79 1.46; H 4.41 -2.78 1.43"}], "lowest_complexes_found": [{"what": "the products' complex", "enthalpy_over_the_free_reactants_at_298_K_kJ_mol": {"ωB97M-V": -65.0, "PW6B95-D3(BJ)": -62.7, "PBE0-D3(BJ)": -66.0, "r²SCAN-D4": -63.2, "range": "3.3 kJ/mol, 5% of their mean size", "signs": "agree"}, "entropy_at_298_K_J_mol_K": -172.2, "parting": ["Si–H 3.07 Å, order 0.04", "In–C 3.96 Å, order 0.00"], "forming": ["Si–C 1.85 Å, order 1.17", "In–H 1.75 Å, order 0.88"], "other_bonds_between_the_two": ["I–In 3.04 Å, order 0.26"], "charge_on_the_first_reactants_atoms_e": 0.04}]}], "rates": {"°C": [100, 200, 300, 400], "log10_rate_constant_cm3_per_molecule_and_s": {"ωB97M-V": [-27.1, -24.8, -23.2, -22.1], "PW6B95-D3(BJ)": [-25.8, -23.8, -22.4, -21.4], "PBE0-D3(BJ)": [-25.4, -23.4, -22.1, -21.1], "r²SCAN-D4": [-25.8, -23.7, -22.3, -21.4], "CCSD(T)": [-26.1, -23.9, -22.5, -21.5], "range": [1.7, 1.4, 1.1, 1.0]}, "ωB97M-V_log10_chance_per_collision": [-17.5, -15.2, -13.7, -12.6], "ωB97M-V_limited_at_300_°C_by": "a saddle", "ωB97M-V_tunnelling_factor_at_the_highest_saddle": [1.0, 1.0, 1.0, 1.0]}, "doubts": ["Some of these results are doubtful; see the notes after them."], "notes_on_the_results": {"doubts": ["In DFT the singlet path stops at an intermediate, and the rest of the way wasn't followed, so a higher saddle may have been missed."]}, "run_times": ["search over shapes, conformers and spins, with the learned potential OrbMol-v2, 4 runs (5 to 13 atoms): 13 to 19 s each on 4 vCPUs (AMD EPYC).", "ωB97X-D3(BJ) relaxations and vibrations, and single points in four functionals, in PySCF, 3 runs (5 to 13 atoms): 118 to 356 s each on 4 vCPUs (AMD EPYC).", "ωB97X-D3(BJ) relaxations and vibrations, and single points in four functionals, in PySCF (8 atoms): 223 s on 8 vCPUs (AMD EPYC).", "search for a reaction's path, with the learned potential OrbMol-v2, 2 runs (18 atoms): 500 to 636 s each on 16 vCPUs (AMD EPYC, Intel Xeon).", "ωB97X-D3(BJ) saddle search and vibrations, and single points in four functionals, in PySCF (18 atoms): 3,698 s on 8 vCPUs (Intel Xeon).", "ωB97X-D3(BJ) relaxation of a complex, its vibrations, and single points in four functionals, in PySCF (18 atoms): 1,827 s on 8 vCPUs (AMD EPYC).", "CCSD(T) in a triple-zeta basis, and MP2 in that and a quadruple-zeta one, in PySCF (18 atoms): 4,660 s on 32 vCPUs (AMD EPYC).", "CCSD(T) in a triple-zeta basis, and MP2 in that and a quadruple-zeta one, in PySCF, 4 runs (5 to 13 atoms): 122 to 517 s each on 8 vCPUs (AMD EPYC)."]}